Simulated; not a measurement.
{"material": "P3₂21 SiO₂(01-11) on P4₂/mnm PbO₂(100)", "family": "junctions of semiconductors and insulators", "design": {"substrate": "PbO2", "film": "SiO2", "fit": 1}, "method": "Our DFT code. r²SCAN+rVV10 with PAW at 480 eV and a dipole correction, on two stoichiometric slabs that meet at one interface, in vacuum. A metal's slab is about 12 Å thick, and another's about 18 to 22 Å, or less in the densest crystals. The learned potential PET-MAD, with D3, thins the strained film, relaxes each slab's far face, and searches the placings of a few stored endings. It moves a magnetic metal, and some other magnets, only as a whole, and those thin as a usual metal does. For up to three pairs of endings, DFT then relaxes up to 6 Å on each side of the interface, with the rest of the film rigid, and the same atoms of each slab alone. The values are those of the pair with the highest work of separation less the cost of its two cuts, which is the potential's less what the bare slabs gain in DFT. Band edges are the unstrained bulk crystals' in HSE06, plus spin–orbit shifts from r²SCAN in VASP where an element is as heavy as Cu (in a magnet, only with Se, Br, Te or I). They are lined up by the atoms' potentials in each slab's middle, and followed to the interface along any field there. Where a metal's carriers enter r²SCAN's own bands, they are read just behind the relaxed atoms. The crystals were relaxed once beforehand in VASP's r²SCAN+rVV10, and PET-MAD ranked their faces.", "check_against_measurements": {"summary": "The valence offsets were compared with published measurements on 103 pairs, whatever face was measured, and the conduction offsets on 40, many of them derived from measured gaps. They were 0.91 and 0.93 eV off (root mean square). Half of the valence offsets were within 0.38 eV, but 19 missed by over 1 eV, and the worst by 3.9 eV. Sorted afterwards, those with a face that is said to be made neutral by a partly filled plane, or with a warning of a field, did no better than predicting no change, and those with a gap of over 6 eV were about 1.2 eV off. The work and the dipole are unchecked. About a fifth of the library was added after this comparison: most of its magnets, ordered alloys and semimetals, every crystal of over 24 atoms, and those with Pr, Nd or a noble gas.", "properties": {"valence offset": {"bar": "missed, with a mean error in a change of 0.92 eV, against a bar of 0.35 and 1.76 for predicting no change", "least_change_taken_as_resolved": "0.95 eV"}, "conduction offset": {"bar": "missed, with a mean error in a change of 0.70 eV, against a bar of 0.35 and 1.42 for predicting no change", "least_change_taken_as_resolved": "0.95 eV"}}}, "no_result": "PbO₂ has no gap in HSE06 with spin–orbit coupling.", "run_times": ["r²SCAN+rVV10 potentials and edges of a bulk crystal in our DFT code, 2 runs (6 to 9 atoms): 8 to 19 s each on 16 vCPUs (AMD EPYC, Intel Xeon).", "HSE06 band edges of a bulk crystal in our DFT code, 2 runs (6 to 9 atoms): 9 to 16 s each on 16 vCPUs (AMD EPYC).", "structure search with the learned potential PET-MAD and D3 (216 atoms): 674 s on 16 vCPUs (AMD EPYC)."]}